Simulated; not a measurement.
{"formula": "Zr5In3Se", "space_group": "P6_3/mcm", "property": "plasma frequency and Fermi velocity", "method": {"name": "r²SCAN", "program": "The DFT code and BoltzTraP2 26.3.1", "known_error": "In our tests on 28 metals, its plasma frequencies missed the measured ones by 13% in the median and were mostly too high, most of all in the magnets Fe and FeSn, at 1.7 and 2.6 times the measured."}, "notes": ["BoltzTraP2 interpolated the bands from 768 irreducible k-points. The sums over the Fermi surface are at 300 K, without spin–orbit coupling. The plasma frequency is Drude's, unscreened. All electrons are taken to have one mean free path λ, which isn't calculated. Correlations that make electrons heavier are left out."], "structure": {"cell": {"a": 8.625, "c": 6.146}, "sites": [["Zr", "4d", "1/3", "2/3", 0], ["Zr", "6g", 0.2565, 0, 0.25], ["In", "6g", 0.6041, 0, 0.25], ["Se", "2b", 0, 0, 0]], "relaxed_in": "r²SCAN", "starting_structure": "a guess, made by putting other elements into another crystal's structure, and relaxing or resizing it with learned potentials"}, "values": {"plasma_frequency_eV": 2.07, "rms_fermi_velocity_1e5_m_per_s": 2.4, "resistivity_times_mean_free_path_1e-16_ohm_m2": 29.6, "lowest_plasma_frequency_eV": 1.9, "highest_plasma_frequency_eV": 2.38, "resistivity_times_mean_free_path_along_best_axis_1e-16_ohm_m2": 23.3, "resistivity_times_mean_free_path_along_worst_axis_1e-16_ohm_m2": 34.2}, "ground_state": {"method": "r²SCAN", "program": "dft", "energy_above_hull_meV_per_atom": 0, "magnetic_order": "none"}, "notes_on_the_results": {"notes": ["The plasma frequency is 1.90 eV in the ab plane and 2.38 along c, with a root mean square of 2.07. On their own k-mesh, these sums have 0.63 states per eV and atom at the Fermi level.", "The resistivity times λ is 34.2 × 10⁻¹⁶ Ω m² in the ab plane and 23.3 along c, with a harmonic mean of 29.6."]}, "run_times": {"this_property": ["r²SCAN single point with band energies, 9 runs (18 atoms, 175 k-points): from 11 s (bands at 35 k-points) to 51 s (bands at 768 k-points) on 16 vCPUs (AMD EPYC), summing to 5.0 min.", "BoltzTraP2, band interpolation and Boltzmann transport, 5 runs (18 atoms): from 3 s (11 bands, 35 irreducible k-points) to 8 s (11 bands, 768 irreducible k-points) on 4 vCPUs (Intel Xeon), summing to 21 s.", "Together these used 81 vCPU-minutes."]}}